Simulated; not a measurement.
{"property": "energy of slip along a plane", "host": "MoSi2", "host_structure": "C11b", "slip": "slip by 1/2[1 -1 1] on (1 1 0)", "condition": "−2% of biaxial strain", "series": ["The slip by 1/2[1 -1 1] on (1 1 0) in C11b MoSi2, by biaxial strain"], "definition": "It's the generalised stacking-fault energy: the excess over the perfect crystal, for each unit of area, as the crystal above a plane slips on that below. Its highest value is the unstable fault energy, and isn't a dislocation's Peierls barrier. On the straight path the atoms and the cell relax only along the normal. Its second half mirrors its first. On the free path they also relax sideways, at right angles to the vector. No atom relaxes along the vector, and the plane keeps its smallest cell, so a lower route may exist. Where the plane has unlike gaps between its layers of atoms, the curve is for one of them, which the structure shows. The strain lies in the fault's plane, and the crystal is free along the normal.", "method": "r²SCAN, with plane waves and PAW, in a leaning periodic cell of 30 atoms with no vacuum, and one slip plane in its 23 Å. The learned potential PET-MAD mapped 187 shifts, up to 1.6 Å to either side of the straight path, in the unstrained neutral crystal. Its lowest route gave the free path's starts. The plane waves faded out smoothly about a cutoff of 450 eV, with Gaussian smearing of 0.2 eV, and energies are taken to zero width. It was relaxed on 8×8×1 k-points, and its energy is on 13×13×2. The DFT code's search for lower electronic states ran on each final structure, and included magnetic ones. PBEsol, RPBE and LDA repeated the highest points as single points on r²SCAN's structures, at 300, 300 and 300 eV. The structures were scaled by 0.998 for PBEsol, 1.010 for RPBE and 0.993 for LDA, which brings the pure host to that functional's own volume. There is no spin–orbit coupling, and no vibration or temperature. Neighbours are listed out to 3.14 Å, or to 1.22 times the nearest one's distance if that is more.", "known_errors": "The energy of slip hasn't been checked against measurements. Cells half as long again moved six curves' tops by 0.3% on average. A search on a wider grid, with about four times the points, found no lower unbroken path for any of 20 curves drawn at random. The effect of strain or of carriers hasn't been checked against measurements.", "geometry_r2SCAN": {"vector_in_the_printed_cells_ang": [-2.203, -3.84, 0.0], "its_length_ang": 4.427, "gap_between_the_atomic_planes_ang": 2.279}, "straight_path": {"highest_energy_mJ_per_m2": {"r2SCAN": 2642, "PBEsol": 2490, "RPBE": 2315, "LDA": 2520}, "agreement": "The methods agree on the sign. They span 327, or 13% of their mean size.", "its_share_of_the_vector": 0.27, "steepest_slope_r2SCAN_GPa": 33.52, "curve_r2SCAN": {"share_of_the_vector": [0.062, 0.125, 0.188, 0.25, 0.27, 0.312, 0.375, 0.438, 0.5], "energy_mJ_per_m2": [312, 1088, 1991, 2611, 2642, 2398, 1573, 752, 421], "restoring_stress_GPa": [21.43, 32.41, 30.01, 8.72, -2.27, -21.36, -33.15, -22.73, 0.0], "expansion_along_the_normal_ang": [0.03, 0.09, 0.18, 0.25, 0.25, 0.2, 0.08, -0.01, -0.04], "shortest_distance_across_the_plane_ang": ["Si–Mo 2.53", "Si–Mo 2.53", "Si–Mo 2.57", "Si–Mo 2.63", "Si–Mo 2.63", "Mo–Si 2.60", "Mo–Si 2.52", "Mo–Si 2.51", "Si–Si 2.58"]}, "at_the_highest_point_r2SCAN": {"on_the_coarser_mesh_mJ_per_m2": 2598, "nearest_inequivalent_atoms": [{"element": "Si", "height_ang": -1.28, "neighbours_ang": "1 Si at 2.534, 2 Mo at 2.555, 1 Mo at 2.565, 2 Si at 2.571, 1 Mo at 2.622, 1 Si at 2.622, 1 Mo at 2.630", "bader_charge_e": -0.11}, {"element": "Si", "height_ang": 1.23, "neighbours_ang": "1 Si at 2.534, 2 Mo at 2.555, 1 Mo at 2.565, 2 Si at 2.571, 1 Mo at 2.622, 1 Si at 2.622, 1 Mo at 2.630", "bader_charge_e": -0.11}, {"element": "Mo", "height_ang": 1.28, "neighbours_ang": "4 Si at 2.555, 3 Si at 2.565, 1 Si at 2.570, 1 Si at 2.630", "bader_charge_e": 0.12}, {"element": "Si", "height_ang": 1.29, "neighbours_ang": "1 Si at 2.534, 2 Mo at 2.555, 2 Mo at 2.566, 3 Si at 2.571, 1 Si at 2.707, 2 Si at 3.137", "bader_charge_e": -0.02}, {"element": "Si", "height_ang": 3.51, "neighbours_ang": "1 Si at 2.533, 2 Mo at 2.555, 1 Mo at 2.564, 1 Mo at 2.570, 3 Si at 2.571, 1 Mo at 2.616, 1 Si at 2.628", "bader_charge_e": -0.05}, {"element": "Si", "height_ang": 3.51, "neighbours_ang": "1 Si at 2.533, 2 Mo at 2.555, 2 Mo at 2.565, 2 Si at 2.570, 1 Mo at 2.619, 1 Si at 2.622, 1 Si at 2.635, 2 Si at 3.137", "bader_charge_e": -0.05}], "cell_ang": [[4.427, 0.0, 0.0], [2.203, 3.84, 0.0], [-0.595, -1.037, 23.038]], "atoms_ang": ["Mo 3.315 1.920 1.032", "Si 1.096 0.635 1.032", "Si 5.534 3.205 1.033", "Mo 0.000 0.000 3.310", "Si 4.411 2.555 3.311", "Si 2.219 1.285 3.313", "Mo 3.315 1.920 5.589", "Si 1.096 0.635 5.593", "Si 5.534 3.205 5.587", "Mo 0.000 0.000 7.864", "Si 4.411 2.555 7.881", "Si 2.219 1.285 7.877", "Mo 3.315 1.920 10.113", "Si 1.096 0.635 10.098", "Si 5.534 3.205 10.160", "Mo 1.608 2.803 12.710", "Si 3.816 1.518 12.663", "Si 1.624 0.248 12.725", "Mo 2.720 0.883 14.960", "Si 0.501 -0.402 14.946", "Si 4.939 2.168 14.942", "Mo 1.608 2.803 17.235", "Si 3.816 1.518 17.236", "Si 1.624 0.248 17.231", "Mo 2.720 0.883 19.514", "Si 0.501 -0.402 19.510", "Si 4.939 2.168 19.513", "Mo 1.608 2.803 21.792", "Si 3.816 1.518 21.791", "Si 1.624 0.248 21.791"]}}, "free_path": {"highest_energy_mJ_per_m2": {"r2SCAN": 2333, "PBEsol": 2165, "RPBE": 2034, "LDA": 2208}, "agreement": "The methods agree on the sign. They span 299, or 14% of their mean size.", "its_share_of_the_vector": 0.72, "curve_r2SCAN": {"share_of_the_vector": [0.062, 0.125, 0.188, 0.25, 0.312, 0.375, 0.438, 0.5, 0.562, 0.625, 0.688, 0.72, 0.75, 0.812, 0.875, 0.938], "energy_mJ_per_m2": [305, 1064, 1913, 2291, 2267, 1541, 734, 413, 734, 1541, 2267, 2333, 2291, 1913, 1064, 305], "restoring_stress_GPa": [20.98, 31.52, 24.57, 5.42, -13.02, -32.12, -22.26, -0.02, 22.26, 32.11, 13.1, 0.0, -5.42, -24.56, -31.52, -20.97], "expansion_along_the_normal_ang": [0.02, 0.08, 0.14, 0.15, 0.15, 0.07, -0.02, -0.05, -0.02, 0.07, 0.15, 0.15, 0.15, 0.14, 0.08, 0.02], "move_to_the_side_ang": [0.04, 0.1, 0.27, 0.52, 0.41, 0.1, 0.03, 0.0, -0.03, -0.1, -0.41, -0.53, -0.52, -0.27, -0.1, -0.04], "shortest_distance_across_the_plane_ang": ["Mo–Si 2.54", "Si–Mo 2.55", "Si–Mo 2.61", "Si–Mo 2.69", "Si–Mo 2.65", "Mo–Si 2.54", "Mo–Si 2.52", "Si–Si 2.57", "Si–Mo 2.52", "Si–Mo 2.54", "Mo–Si 2.65", "Mo–Si 2.69", "Mo–Si 2.69", "Si–Mo 2.61", "Mo–Si 2.55", "Si–Mo 2.54"]}, "at_the_highest_point_r2SCAN": {"on_the_coarser_mesh_mJ_per_m2": 2308, "nearest_inequivalent_atoms": [{"element": "Si", "height_ang": -1.26, "neighbours_ang": "1 Si at 2.533, 1 Mo at 2.549, 1 Mo at 2.558, 1 Mo at 2.567, 1 Si at 2.570, 1 Si at 2.578, 1 Mo at 2.590, 1 Si at 2.593, 2 Si at 2.769", "bader_charge_e": -0.03}, {"element": "Si", "height_ang": -1.16, "neighbours_ang": "1 Si at 2.533, 2 Mo at 2.558, 1 Mo at 2.568, 1 Si at 2.570, 1 Si at 2.578, 1 Si at 2.676, 1 Mo at 2.682, 1 Mo at 2.692, 1 Si at 2.769, 1 Si at 3.084", "bader_charge_e": -0.09}, {"element": "Si", "height_ang": 1.13, "neighbours_ang": "1 Si at 2.533, 2 Mo at 2.558, 1 Mo at 2.568, 1 Si at 2.570, 1 Si at 2.578, 1 Si at 2.676, 1 Mo at 2.682, 1 Mo at 2.691, 1 Si at 2.768, 1 Si at 3.084", "bader_charge_e": -0.09}, {"element": "Si", "height_ang": 1.24, "neighbours_ang": "1 Si at 2.533, 1 Mo at 2.549, 1 Mo at 2.558, 1 Mo at 2.567, 1 Si at 2.570, 1 Si at 2.578, 1 Mo at 2.589, 1 Si at 2.593, 2 Si at 2.770", "bader_charge_e": -0.03}, {"element": "Mo", "height_ang": 1.26, "neighbours_ang": "1 Si at 2.544, 1 Si at 2.549, 3 Si at 2.557, 1 Si at 2.559, 2 Si at 2.567, 1 Si at 2.692, 1 Mo at 2.914", "bader_charge_e": 0.11}, {"element": "Si", "height_ang": 3.47, "neighbours_ang": "1 Si at 2.537, 1 Mo at 2.544, 1 Mo at 2.552, 2 Mo at 2.561, 1 Si at 2.563, 1 Si at 2.574, 1 Mo at 2.627, 1 Si at 2.632, 1 Si at 2.676", "bader_charge_e": -0.05}], "cell_ang": [[4.427, 0.0, 0.0], [2.203, 3.84, 0.0], [0.153, 1.341, 22.946]], "atoms_ang": ["Mo 3.345 1.903 1.116", "Si 1.127 0.617 1.119", "Si 5.564 3.188 1.119", "Mo 2.233 3.823 3.392", "Si 4.442 2.537 3.400", "Si 2.249 1.268 3.398", "Mo 3.345 1.903 5.667", "Si 1.126 0.618 5.676", "Si 5.564 3.188 5.682", "Mo 2.235 3.822 7.943", "Si 4.444 2.536 7.957", "Si 2.245 1.270 7.967", "Mo 3.343 1.904 10.172", "Si 1.124 0.619 10.307", "Si 5.567 3.186 10.202", "Mo 4.613 1.323 12.730", "Si 4.592 3.880 12.701", "Si 2.405 2.608 12.595", "Mo 3.497 3.245 14.960", "Si 1.283 1.957 14.936", "Si 5.715 4.530 14.946", "Mo 4.610 1.324 17.236", "Si 4.595 3.879 17.221", "Si 2.402 2.609 17.227", "Mo 3.498 3.244 19.511", "Si 1.280 1.959 19.505", "Si 5.717 4.529 19.503", "Mo 4.610 1.324 21.786", "Si 4.595 3.878 21.784", "Si 2.402 2.609 21.784"]}}, "perfect_crystal_r2SCAN": {"space_group": "I4/mmm (139)", "unstrained_cell_to_which_the_indices_refer": {"a_ang": 3.202, "b_ang": 3.202, "c_ang": 7.818, "alpha": 90.0, "beta": 90.0, "gamma": 90.0}, "bulk_modulus_at_fixed_shape_and_sites_GPa": 222, "stress_xx_yy_zz_GPa_tension_positive": [-13.2, -12.5, 0.0], "atoms": [{"element": "Mo", "neighbours_ang": "4 Si at 2.555, 2 Si at 2.564, 4 Si at 2.608", "bader_charge_e": 0.1}, {"element": "Si", "neighbours_ang": "1 Si at 2.533, 2 Mo at 2.555, 1 Mo at 2.564, 2 Si at 2.570, 2 Mo at 2.608, 2 Si at 2.623", "bader_charge_e": -0.05}]}, "run_times": ["r²SCAN relaxation of the perfect crystal, in the DFT code (3 atoms): 56 s on 8 vCPUs (AMD EPYC).", "a search of paths of slip on the learned potential PET-MAD (18 atoms): 36 s on 16 vCPUs (Intel Xeon).", "r²SCAN single points of the perfect crystal, in the DFT code (30 atoms): 129 s on 8 vCPUs (AMD EPYC).", "r²SCAN relaxations and single points along a slip, in the DFT code, 26 runs (30 atoms): 251 to 648 s each on 16 vCPUs (AMD EPYC, AMD EPYC 9755, Intel Xeon, Intel Xeon 6975P-C, Intel Xeon Platinum 8488C).", "PBEsol search for the perfect crystal's volume, in the DFT code (3 atoms): 12 s on 8 vCPUs (AMD EPYC).", "PBEsol single points on r²SCAN's structures, in the DFT code (30 atoms): 210 s on 16 vCPUs (Intel Xeon 6975P-C).", "RPBE search for the perfect crystal's volume, in the DFT code (3 atoms): 15 s on 8 vCPUs (AMD EPYC).", "RPBE single points on r²SCAN's structures, in the DFT code (30 atoms): 141 s on 16 vCPUs (AMD EPYC).", "LDA search for the perfect crystal's volume, in the DFT code (3 atoms): 12 s on 8 vCPUs (AMD EPYC).", "LDA single points on r²SCAN's structures, in the DFT code (30 atoms): 195 s on 16 vCPUs (Intel Xeon)."]}